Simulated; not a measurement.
{"formula": "FeAt2", "space_group": "Ibam", "property": "effective masses", "method": {"name": "r²SCAN+rVV10 without spin–orbit coupling or phonons, as the bare bands' conductivity masses, averaged over each edge's carriers at 300 K", "program": "The DFT code and BoltzTraP2 26.3.1"}, "notes": ["A carrier's mass is the harmonic mean over directions.", "The distance to the next band is the least at one k-point, among the states within 0.1 eV of the edge.", "The masses are averaged over magnetic domains.", "Spin–orbit coupling on its heavy atoms can change the masses markedly.", "The moments are held in their order, which a real crystal may have lost at 300 K. Another order, even of nearly the same energy, can halve or double a heavy mass.", "Values are capped at 50 mₑ. A heavier mass is only rough, and the interpolation's noise can make it far too light.", "The remaining notes are on the crystal's structure and ground state.", "Nearly all the compounds of At from which the hull is built are copies of like elements' compounds, so a missing competing phase is likelier than usual.", "Spin–orbit coupling, left out unless a result names it, is strong in At. In our r²SCAN tests it raised four astatides' formation energies by 0.2 eV per At atom, lowered KAtF₄'s by as much, and narrowed the astatides' gaps by up to 0.9 eV.", "Without a U, the gap in r²SCAN+rVV10 of a compound with moments on an open d shell can be several times too narrow.", "r²SCAN+rVV10 can choose the wrong magnetic order, or give one to a crystal that really has none."], "caution": "Some of these results are doubtful; see the notes after them.", "values": {"electron_mass_mₑ": 5.6, "electron_masses_by_direction_mₑ": {"along b": 3.4, "along a": 7.6, "along c": 8.8}, "electron_density_of_states_mass_mₑ": 6.0, "effective_density_of_conduction_states_at_300_K_per_cm3": 3.7e+20, "distance_to_the_next_conduction_band_of_its_spin_eV": 0.03, "hole_mass_mₑ": 11, "hole_masses_by_direction_mₑ": {"along c": 3.9, "along b": "over 50", "along a": "over 50"}, "hole_density_of_states_mass_mₑ": 12, "effective_density_of_valence_states_at_300_K_per_cm3": 1e+21, "distance_to_the_next_valence_band_of_its_spin_eV": 0.45}, "structure": {"cell": {"a": 6.31, "b": 12.537, "c": 5.779}, "sites": [["Fe", "4a", 0, 0, 0.25], ["At", "8j", 0.256, 0.1288, 0]], "relaxed_in": "r²SCAN+rVV10", "starting_structure": "a guess, made by putting other elements into another crystal's structure, with its cell estimated from like compounds, by learned potentials and a fit to DFT's volumes"}, "ground_state": {"method": "r²SCAN+rVV10", "program": "dft", "energy_above_hull_meV_per_atom": 0, "magnetic_order": "antiferromagnetic"}, "notes_on_the_results": {"notes": ["Holes: 3.87 mₑ along c, 200 along b and 210 along a, with a harmonic mean of 11.2. Their density-of-states mass, with all bands and valleys, is 11.9 mₑ. At the edge's own wavevector, the next band of its spin lies 0.72 eV lower. Among the states within 0.1 eV of the edge, that vertical distance falls to about 0.45 eV.", "HSE06 puts a band edge in another valley, so the masses may differ from these.", "The gap of these bands, 1.05 eV, is well under HSE06's, 1.83, but HSE06 can overstate the gaps of such compounds, so either may be the nearer.", "The magnetic cell is twice as large as the crystal's primitive cell. That folds the bands, so the next band can be the same one, brought from another wavevector.", "The remaining notes are on the crystal's structure and ground state.", "The crystal's relaxation moved far from the starting structure.", "The ground state's band edges weren't searched for again with spin–orbit coupling, so its gap with that may be too wide."], "on_the_method": {"known_error": "We have no test on magnets or on bands as narrow as its electrons' and holes', whose masses depend strongly on the functional, and whose real carriers often hop as small polarons."}}, "run_times": {"this_property": ["r²SCAN+rVV10 single point with band energies, 6 runs (12 atoms, 120 k-points, spin-polarised): from 21 s (bands at 1 k-point) to 9.6 min (bands at 320 k-points) on 16 vCPUs, summing to 21 min.", "BoltzTraP2, band interpolation and Boltzmann transport (12 atoms, 16 bands, 530 irreducible k-points): 6 s on 4 vCPUs (Intel Xeon).", "Together these used 5.6 vCPU-hours."]}}